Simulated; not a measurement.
{"property": "nucleation of a metal on a surface: a small cluster, flat against heaped", "metal": "Ir", "atoms": 3, "substrate": "bare AlN(10-10)", "series": ["Ir clusters on bare AlN(10-10), by the number of atoms", "Clusters of 3 atoms on bare AlN(10-10), by the metal", "Clusters of 3 Ir atoms, by the substrate"], "slab": "The slab was cut from the bulk crystal, with 4 bilayers and a bare, relaxed back. The lowest 2 are held. Its cell has 96 atoms.", "method": "Plane-wave PAW DFT, with a dipole correction, a 2×2 k-mesh and 0.03 eV of Gaussian smearing, from which the energies are extrapolated to none. r²SCAN+rVV10 (cutoff 570 eV) chose the structures. PBEsol (510 eV) and rev-vdW-DF2 (510 eV) relaxed those again wherever they give a value, with no wider search. All are on r²SCAN+rVV10's lattice. In the DFT code each final energy had a search for lower electronic states with collinear spins, which doesn't try every magnetic order. There is no spin–orbit, zero-point or thermal term, and no vibrations were calculated. The free atom is in each method's lowest state, which needn't be the real atom's.", "search": "The learned potentials PET-MAD-S v1.6.0 and PET-OMat-S v1.0.0 (with D3) and a third one relaxed 370 random, grown and altered starts, and any that split or came within 4.3 Å of its periodic image was dropped. r²SCAN+rVV10 at 450 eV on a 1×1 k-mesh shifted off Γ began to relax 17 of their low structures, and went on with 3, of which 2 had the full settings. A potential also chose some of the relaxations' steps, but every structure here ends on DFT's own forces (at most 0.06 eV/Å, or 0.08 in the other relaxed methods).", "definitions": "A cluster is heaped if an atom sits on top of others, or stands over 1.2 Å above one and clearly further from the slab, so an upright one counts. Any other is called flat, and can be tilted, puckered or even three-dimensional. Either may be a saddle. One under which a bond of the slab has parted counts apart, as reacted. Reactions, alloying and defects weren't searched for. But for their difference, the energies are of the lower of flat and heaped, and a positive binding is a gain.", "known_errors": "This method missed our own marks against measurements. In r²SCAN+rVV10, dimers' binding on metals had a median error of 47% (0.09 eV; always guessing the measured median gives 34%), too strong in 6 of 14, with the right sign in 10 of 11 changes over 0.1 eV. Lone atoms' binding, nearly all on metals, had a median error of 26% (0.53 eV; always guessing the measured median gives 15%), too strong in 21 of 26, with the right sign in 48 of 62 changes over 0.1 eV. Whether the flat cluster of six is the lower gave the observed wetting in 50 of 59 pairs, and wrongly said 'wets' in 9 and 'does not wet' in 0, while guessing that metals alone are wetted gets 50. No nitride, silica or passivated face was among these. A search of twice the effort from another seed, on 25 random pairs of this sort, ended over 0.1 eV lower for 8 of 129 structures and as much higher for 1 (by at most 1.2 eV, or 11% of that one's binding against free atoms). It found 6 forms that the first hadn't, and missed 3. With a denser mesh (and a metal one layer thicker) or a wider sheet, the binding per atom of 12 clusters of four against free atoms moved by at most 0.09 eV (2%). Heaped less flat moved by at most 0.11 eV (10% of its mean size), but for one case whose new search missed the lowest heap, by 2.0 eV.", "energies_eV": {"heaped less flat, for the whole cluster (positive if flat is lower)": {"r²SCAN+rVV10": 1.13, "PBEsol": 1.51, "rev-vdW-DF2": 1.38}, "binding per atom, against lone adatoms": {"r²SCAN+rVV10": 1.42, "PBEsol": 1.47, "rev-vdW-DF2": 1.47}, "binding of the last atom, against a lone adatom": {"r²SCAN+rVV10": 2.24, "PBEsol": 2.42, "rev-vdW-DF2": 2.31}, "energy per atom over the bulk metal": {"r²SCAN+rVV10": 2.31, "PBEsol": 2.39, "rev-vdW-DF2": 2.19}, "binding per atom, against free atoms": {"r²SCAN+rVV10": 5.26, "PBEsol": 5.99, "rev-vdW-DF2": 5.52}}, "agreement_on_the_sign": {"heaped less flat, for the whole cluster (positive if flat is lower)": "all 3 methods agree", "binding per atom, against lone adatoms": "all 3 methods agree"}, "structures_in_r²SCAN+rVV10": {"surface_cell_ang": [[10.56, 0.0], [-4.69, 8.77]], "flat": {"shape": "a line", "raised_atoms": 0, "distances_between_neighbours_ang": [2.4, 2.4], "each_atom's_nearest_in_the_slab_ang": ["N 2.03", "N 2.05", "N 2.05"], "heights_over_the_clean_slab's_highest_atom_but_H_ang": [1.53, 1.67, 1.67], "largest_move_of_a_slab_atom_but_H_ang": 0.32, "bader_charge_e": -1.06, "atoms'_Hirshfeld_moments_muB": [0.8, 0.9, 0.9], "moment_of_the_cell_muB": 3.0, "highest_filled_and_lowest_empty_level_on_the_mesh_from_the_vacuum_eV": [-5.11, -4.25], "binding_within_the_cluster_lifted_off_and_frozen_eV": 7.08, "binding_of_that_frozen_cluster_to_the_slab_eV": 8.71, "distance_to_its_periodic_image_ang": 6.7, "atoms_from_its_middle_ang": ["Ir 0.00 0.00 -0.09", "Ir 2.11 1.13 0.05", "Ir -2.11 -1.13 0.05"], "nearest_slab_atoms_ang": ["N 0.58 -1.08 -1.71", "N 3.25 0.42 -1.50", "N -2.16 -2.47 -1.50", "Al -0.93 1.73 -1.64", "Al 1.74 3.12 -1.54", "Al -3.56 0.29 -1.54", "Al 1.61 0.30 -2.50", "Al -1.14 -1.17 -2.50", "N 0.72 1.92 -2.59", "N -2.00 0.47 -2.59", "Al 4.43 1.71 -2.35", "Al -3.88 -2.73 -2.35"]}, "heaped": {"shape": "planar", "raised_atoms": 1, "distances_between_neighbours_ang": [2.37, 2.37, 2.49], "each_atom's_nearest_in_the_slab_ang": ["N 2.07", "Al 4.10", "N 2.07"], "heights_over_the_clean_slab's_highest_atom_but_H_ang": [1.93, 3.75, 1.93], "largest_move_of_a_slab_atom_but_H_ang": 0.23, "bader_charge_e": -0.6, "atoms'_Hirshfeld_moments_muB": [0.5, 1.8, 0.5], "moment_of_the_cell_muB": 3.0, "highest_filled_and_lowest_empty_level_on_the_mesh_from_the_vacuum_eV": [-5.11, -3.94], "binding_within_the_cluster_lifted_off_and_frozen_eV": 7.91, "binding_of_that_frozen_cluster_to_the_slab_eV": 6.75, "distance_to_its_periodic_image_ang": 8.4, "atoms_from_its_middle_ang": ["Ir 0.96 0.84 -0.61", "Ir 0.27 -0.51 1.21", "Ir -1.24 -0.33 -0.61"], "nearest_slab_atoms_ang": ["N 0.99 1.47 -2.57", "N -1.77 0.00 -2.57", "Al -0.84 -1.66 -2.56", "Al 1.86 -0.22 -2.56", "Al -0.66 1.25 -3.37"]}}, "lone_adatom": {"binding_against_the_free_atom_eV": {"r²SCAN+rVV10": 3.84, "PBEsol": 4.52, "rev-vdW-DF2": 4.04}, "in_r²SCAN+rVV10": {"each_atom's_nearest_in_the_slab_ang": ["N 2.06, N 2.35"], "heights_over_the_clean_slab's_highest_atom_but_H_ang": [1.5], "largest_move_of_a_slab_atom_but_H_ang": 0.24, "bader_charge_e": -0.53, "atoms'_Hirshfeld_moments_muB": [0.8], "moment_of_the_cell_muB": 1.0, "highest_filled_and_lowest_empty_level_on_the_mesh_from_the_vacuum_eV": [-4.8, -3.4]}}, "free_atom's_unpaired_electrons": {"r²SCAN+rVV10": 3.0, "PBEsol": 3.0, "rev-vdW-DF2": 3.0, "HSE06+D3(BJ)": 3.0}, "bulk_metal_cohesive_energy_eV": {"r²SCAN+rVV10": 7.58, "PBEsol": 8.38, "rev-vdW-DF2": 7.71}, "clean_slab_in_r²SCAN+rVV10": {"band_edges_from_the_vacuum_on_a_2x2_mesh_through_Gamma_eV": [-5.83, -2.68]}, "other_runs": "Those of the lone adatom, the clean slab and the other references are in this pair's record of two atoms, and each smaller cluster's in its own.", "run_times": ["relaxations with a learned potential, and not DFT, 4 runs (99 atoms): 1 to 14 s each on one shared H100.", "search for a cluster's structures on the learned potential PET-MAD-S v1.6.0 (99 atoms): 638 s on 8 vCPUs (AMD EPYC).", "search for a cluster's structures on the learned potential PET-OMat-S v1.0.0 (99 atoms): 582 s on 8 vCPUs (AMD EPYC).", "r²SCAN+rVV10 points of a first look at a cluster, in the DFT code, 10 runs (99 atoms): 74 to 358 s each on 8 vCPUs (AMD EPYC, Intel Xeon).", "r²SCAN+rVV10 points of a first look at a cluster (first steps chosen on PET-MAD-S v1.6.0, corrected to them), in the DFT code, 3 runs (99 atoms): 83 to 244 s each on 8 vCPUs (AMD EPYC, Intel Xeon).", "r²SCAN+rVV10 points of a first look at a cluster (first steps chosen on PET-OMat-S v1.0.0, corrected to them), in the DFT code, 4 runs (99 atoms): 86 to 244 s each on 8 vCPUs (AMD EPYC, Intel Xeon).", "r²SCAN+rVV10 points that relax a cluster (first steps chosen on PET-MAD-S v1.6.0, corrected to them), in the DFT code, 2 runs (99 atoms): 60 to 107 s each on 8 vCPUs (AMD EPYC).", "r²SCAN+rVV10 points that relax a cluster, in the DFT code (99 atoms): 37 s on 8 vCPUs (AMD EPYC).", "r²SCAN+rVV10 points that relax a cluster, with the search for lower states (first steps chosen on PET-MAD-S v1.6.0, corrected to them), in the DFT code (99 atoms): 356 s on 16 vCPUs (AMD EPYC).", "r²SCAN+rVV10 points that relax a cluster, with the search for lower states, in the DFT code (99 atoms): 262 s on 16 vCPUs (AMD EPYC).", "PBEsol points that relax a cluster, with the search for lower states (first steps chosen on PET-MAD-S v1.6.0, corrected to them), in the DFT code (99 atoms): 186 s on 16 vCPUs (AMD EPYC).", "rev-vdW-DF2 points that relax a cluster, with the search for lower states (first steps chosen on PET-MAD-S v1.6.0, corrected to them), in the DFT code (99 atoms): 383 s on 16 vCPUs (Intel Xeon).", "r²SCAN+rVV10 single points of a cluster lifted off its slab, with the search for lower states, in the DFT code, 2 runs (3 atoms): 604 to 1,012 s each on 8 vCPUs (Intel Xeon).", "PBEsol points that relax a cluster, with the search for lower states, in the DFT code (99 atoms): 119 s on 16 vCPUs (AMD EPYC).", "rev-vdW-DF2 points that relax a cluster, with the search for lower states, in the DFT code (99 atoms): 149 s on 16 vCPUs (AMD EPYC)."]}